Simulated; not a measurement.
{"subject": "Segregation of Mg to the Σ5 (310)[001] symmetric tilt boundary of W (bcc)", "series": ["Guests at the Σ5 (310)[001] symmetric tilt boundary of W (bcc), in which the guest changes", "Mg at the grain boundaries of W (bcc), in which the boundary changes", "Mg at the Σ5 (310)[001] symmetric tilt boundary of bcc metals, in which the host changes"], "method": "Plane-wave PAW r²SCAN, at a cutoff of 330 eV, with no spin–orbit coupling, zero-point energy or entropy. The periodic cell has 130 sites and one guest for every 0.79 nm² of the boundary, 9.4 Å from its images. Its size is fixed, and its second boundary, whose atoms are held, is 13.3 Å away. The learned potential PET-MAD proposed forms at the boundary from 19 starts. r²SCAN relaxed 4 of those forms, mostly the likeliest to be lowest. The perfect crystal, in a cell of 128 sites, was searched likewise. The starts had the guest both on sites and in holes, and an atom that it replaces goes to the perfect crystal. A guest beside a vacancy wasn't tried, and a large one may lie lower there. Relaxations ran to 0.015 eV/Å, looser than the program's default, on 5 k-points with a Gaussian smearing of 0.25 eV. Each energy is a single point on 26 k-points, at a smearing of 0.15 eV, with a search for lower electronic states, extrapolated to no smearing. In those the program solves a few k-points and interpolates to the rest, which isn't its default, and the search's trials take a coarser mesh. The other cells' meshes are about as dense. The other methods are such single points on r²SCAN's lowest structures, scaled to their own volume of W: PBEsol (330 eV, lengths × 0.9952) and RPBE (330 eV, lengths × 1.0091). Neighbours are an element's atoms up to 1.25 times as far as its nearest. A segregation energy is a form's energy less that of the guest's lowest form in the perfect crystal, so a negative one means that the boundary binds it. Whether the guest would dissolve or precipitate isn't tested.", "known_errors": "In our tests on 14 cases in metals, twice the area moved the lowest segregation energy by 0.04 eV on average (6% of the mean size, and at most 0.20 eV), and the change in the work of separation by 0.05 eV on average (5% of the mean size, and at most 0.39 eV). Harder searches on other potentials found a form over 0.05 eV lower, in the bulk or at the boundary, in none of 40 random cases, and on the faces in 1 of 40.", "lab_check": "This sort missed its lab check, of segregation energies in metals. Differences between guests' enthalpies in one metal were off by 0.43 eV, or 139% of their measured size. The median of three of our higher-energy boundaries stood for a polycrystal. Ours is the lowest site's energy at 0 K, while a measurement is made hot, and averages over many sites.", "clean_boundary": {"method": "r²SCAN", "crystal": "bcc", "sigma": 5, "disorientation_deg": 36.87, "energy_J_m2": 2.387, "excess_volume_A": 0.31, "work_of_separation_J_m2": 5.77, "roomiest_hole_radius_A": 2.23, "roomiest_hole_radius_in_the_bulk_A": 1.77, "repeat_in_coincidence_cells": 1, "found_by": "A search of 2,115 trials on interatomic potentials, ranked by the learned PET-MAD, varied the grains' slide, the boundary's number of atoms and its repeat, at the crystal's composition. r²SCAN relaxed the lowest candidates, and this is the lowest of those that ended soundly, or the simplest that ties with it."}, "in_the_perfect_crystal": [{"form": "in place of W", "r²SCAN": {"site_without_the_guest": {"neighbours": "14 W at a mean 2.92 Å", "Voronoi_volume_A3": 15.9}, "guest_to_neighbours_A": {"W": [2.78, 2.78, 2.78, 2.78, 2.78, 2.78, 2.78, 2.78, 3.14, 3.14, 3.14, 3.14, 3.14, 3.14]}, "guest_Voronoi_volume_A3": 16.3, "largest_move_of_the_host_A": 0.04, "guest_Bader_charge_e": 1.59}}], "at_the_boundary": [{"form": "in place of W, 1.2 Å from the plane", "such_places_per_nm2": 12.6, "r²SCAN": {"site_without_the_guest": {"neighbours": "11 W at a mean 2.89 Å", "Voronoi_volume_A3": 16.9}, "guest_to_neighbours_A": {"W": [2.61, 2.71, 2.73, 2.77, 2.78, 2.79, 3.09, 3.09, 3.12, 3.14, 3.17, 3.23]}, "guest_Voronoi_volume_A3": 17.5, "largest_move_of_the_host_A": 0.1, "guest_Bader_charge_e": 1.56, "segregation_energy_eV": -0.29}}, {"form": "in place of W, on the plane (the roomiest site)", "such_places_per_nm2": 6.3, "r²SCAN": {"site_without_the_guest": {"neighbours": "14 W at a mean 3.03 Å", "Voronoi_volume_A3": 18.0}, "guest_to_neighbours_A": {"W": [2.71, 2.71, 2.79, 2.79, 3.02, 3.02, 3.14, 3.15, 3.15, 3.15, 3.16, 3.16, 3.36, 3.36]}, "guest_Voronoi_volume_A3": 18.6, "largest_move_of_the_host_A": 0.07, "guest_Bader_charge_e": 1.57, "segregation_energy_eV": -0.24}}, {"form": "in place of W, 2.1 Å from the plane", "such_places_per_nm2": 12.6, "r²SCAN": {"site_without_the_guest": {"neighbours": "13 W at a mean 2.92 Å", "Voronoi_volume_A3": 16.5}, "guest_to_neighbours_A": {"W": [2.74, 2.74, 2.76, 2.77, 2.81, 2.83, 2.85, 3.08, 3.09, 3.12, 3.14, 3.16, 3.19]}, "guest_Voronoi_volume_A3": 17.1, "largest_move_of_the_host_A": 0.11, "guest_Bader_charge_e": 1.57, "segregation_energy_eV": -0.04}}, {"form": "in place of W, 3.2 Å from the plane (the tightest site)", "such_places_per_nm2": 12.6, "r²SCAN": {"site_without_the_guest": {"neighbours": "13 W at a mean 2.90 Å", "Voronoi_volume_A3": 15.9}, "guest_to_neighbours_A": {"W": [2.72, 2.76, 2.77, 2.77, 2.79, 2.8, 2.8, 2.81, 3.11, 3.12, 3.13, 3.15, 3.18, 3.33]}, "guest_Voronoi_volume_A3": 16.3, "largest_move_of_the_host_A": 0.07, "guest_Bader_charge_e": 1.58, "segregation_energy_eV": 0.17}}], "lowest_form": {"segregation_energy_eV": {"r²SCAN": -0.29, "PBEsol": -0.23, "RPBE": -0.23}, "agreement": "The methods agree on the sign. In r²SCAN, PBEsol and RPBE the boundary binds the guest. They span 0.06 eV, or 21% of the largest."}, "cohesion": {"method": "The cell is parted at the weakest cut that was found for the clean boundary (others may be as weak) by 13 Å of vacuum, with a dipole correction, and relaxed. The change in the work of separation is the guest's energy on the faces less that in its lowest form at the boundary (Rice and Wang's measure), so a positive one strengthens it and a negative one embrittles it. This is ideal brittle parting, with no plasticity, and it matters only as far as the guest gathers there. r²SCAN relaxed 3 of the potential's forms on the faces.", "lab_check": "This sort passed its lab check, of the sign of a guest's effect on cohesion in metals. Most of those measurements are loose, and the size of the change is unchecked.", "with_the_guest_in_its_lowest_form_on_or_just_under_either_face": {"form": "in place of W, 0.4 Å beyond the outermost plane of a face", "r²SCAN": {"site_without_the_guest": {"neighbours": "8 W at a mean 2.87 Å"}, "guest_off_that_site_A": 0.44, "guest_to_neighbours_A": {"W": [2.88, 2.88, 2.93, 2.94, 3.2, 3.21, 3.22, 3.37]}, "largest_move_of_the_host_A": 0.1, "guest_Bader_charge_e": 1.39, "change_in_work_function_eV": -0.11, "segregation_energy_eV": -2.86}, "change_in_work_of_separation_eV_per_guest": {"r²SCAN": -2.57, "PBEsol": -2.59, "RPBE": -2.39}, "at_this_coverage": {"r²SCAN": {"J_m2": -0.52, "percent_of_the_clean_work": -9.0}}, "agreement": "The methods agree on the sign. In r²SCAN, PBEsol and RPBE it lowers the work of separation of the boundary. They span 0.20 eV, or 8% of the largest."}, "with_the_guest_left_where_that_cut_finds_it": "the same form"}, "structure": {"about": "The lowest form at the boundary, relaxed in r²SCAN, in Å, from the guest outwards. The boundary is normal to z.", "cell": [[7.922, 5.011, 0.0], [-7.922, 5.011, 0.0], [0.0, 0.0, 26.677]], "atoms": "Mg 0.00 0.00 0.00; W -0.72 0.02 2.51; W 1.55 1.03 -1.97; W 1.54 -2.04 -0.95; W 1.23 2.13 1.28; W -1.65 1.03 -1.99; W -1.66 -2.03 -0.95; W -0.04 -0.99 -2.92; W -1.93 2.07 1.24; W -0.06 2.98 -0.93; W -3.14 0.01 -0.03; W 3.17 0.00 -0.03; W -0.35 -2.98 1.20; W 2.45 0.03 2.44; W 0.94 -1.99 3.36; W 2.81 -2.96 1.22; W 3.11 3.01 -0.93; W 3.13 -1.01 -2.97; W -0.05 2.01 -3.96; W -0.05 -4.00 -1.95; W -2.23 -1.98 3.35; W -3.22 -1.01 -2.97; W -0.64 3.04 3.38; W 0.93 1.03 4.39; W -3.90 0.01 2.44; W 4.40 2.04 1.22; W -2.23 1.03 4.37; W 2.52 3.03 3.37; W 1.54 0.01 -4.96; W 4.70 1.02 -1.95; W 4.70 -2.00 -0.93; W 1.54 -3.00 -3.96; W -1.62 0.00 -4.96; W 1.54 4.02 -2.96; W -1.63 -3.00 -3.96; W -4.81 1.02 -1.95; W 3.12 2.01 -3.95; W -3.21 2.01 -3.95; W -0.65 -0.99 5.40; W 4.11 -1.99 3.36; W -0.65 -3.97 4.38; W 2.51 -0.99 5.39; W 4.10 1.04 4.38; W 5.62 0.02 2.44; W -0.04 -1.99 -5.95; W -6.32 -0.01 -0.01; W 6.35 0.00 -0.02; W -3.82 -0.98 5.40; W -0.65 2.03 6.39; W 0.93 4.03 5.40; W 4.71 0.01 -4.95; W 1.54 3.02 -5.96; W -1.63 3.02 -5.96; W -4.80 0.01 -4.95; W 3.12 -2.00 -5.97; W 6.30 -0.99 -2.96; W -5.40 1.04 4.38; W -0.04 1.01 -6.96; W -3.21 -1.99 -5.97; W 0.93 -2.98 6.38; W 2.52 2.03 6.38; W -2.24 -2.98 6.38; W 0.93 0.02 7.38; W -7.05 0.02 2.45; W 3.12 1.01 -6.96; W -2.24 0.02 7.38; W -3.83 2.03 6.38; W -3.22 1.02 -6.96; W 5.68 -0.99 5.39; W 1.54 -0.98 -7.95; W -1.63 -0.98 -7.95; W 1.54 -4.00 -6.96; W 4.10 0.02 7.38; W -0.65 -1.99 8.40; W -0.04 4.03 -7.95; W 0.93 3.03 8.39; W 2.52 -1.98 8.39; W -5.41 0.02 7.38; W -2.24 3.03 8.39; W 4.71 -0.98 -7.95; W 7.88 0.01 -4.95; W 1.54 2.01 -8.96; W -1.63 2.01 -8.96; W -4.80 -0.98 -7.95; W -3.82 -1.98 8.39; W 6.29 1.01 -6.96; W -0.04 -3.00 -8.96; W -0.65 1.02 9.39; W 2.52 1.02 9.39; W 3.13 -3.00 -8.96; W -0.05 0.02 -9.98; W -3.82 1.02 9.39; W 0.93 -3.99 9.39; W 4.71 2.01 -8.96; W 7.27 0.02 7.38; W 3.12 0.02 -9.97; W 0.93 -0.98 10.38; W -3.22 0.02 -9.97; W -2.24 -0.98 10.38; W 5.68 1.02 9.39; W -0.66 4.03 10.38; W -1.56 -1.98 -10.89; W 1.61 -1.98 -10.89; W 4.10 -0.98 10.38; W 0.02 3.03 -10.89; W 0.93 2.01 11.39; W -5.41 -0.98 10.38; W -2.24 2.01 11.39; W 6.29 0.02 -9.98; W -0.65 -3.00 11.39; W -6.39 0.02 -9.98; W -4.73 -1.98 -10.89; W 2.51 -3.00 11.39; W 4.78 -1.98 -10.89; W 1.24 0.99 -12.12; W 4.10 2.01 11.39; W -1.93 0.99 -12.12; W -0.65 0.03 12.41; W 2.52 0.03 12.41; W -0.35 -4.02 -12.12; W 4.40 0.99 -12.12; W -3.82 0.03 12.41; W -5.10 0.99 -12.12; W 0.86 -1.98 13.32; W 5.69 0.03 12.41; W -2.30 -1.98 13.32; W -0.72 3.03 13.32; W 2.45 3.03 13.32; W 4.03 -1.98 13.32; W -6.99 0.03 12.41"}, "run_times": ["relaxations with the learned potential PET-MAD, which propose the guest's sites, 3 runs (128 to 130 atoms): 87 to 116 s each on 16 vCPUs (Intel Xeon).", "r²SCAN relaxation, 16 runs (128 to 131 atoms): 111 to 1,291 s each on 8 vCPUs (AMD EPYC, AMD EPYC 9755, Intel Xeon).", "r²SCAN single point, with a search for lower electronic states, in the DFT code, 2 runs (128 to 130 atoms): 31 to 36 s each on one H200.", "r²SCAN single point, with a search for lower electronic states, in the DFT code, 6 runs (128 to 130 atoms): 526 to 795 s each on 16 vCPUs (AMD EPYC, Intel Xeon).", "PBEsol stresses of the perfect crystal, for its lattice, in the DFT code (1 atoms): 4 s on 16 vCPUs (AMD EPYC).", "PBEsol single point, with a search for lower electronic states, in the DFT code, 2 runs (128 to 130 atoms): 179 to 517 s each on 16 vCPUs (AMD EPYC, Intel Xeon 6975P-C).", "PBEsol single point, with a search for lower electronic states, in the DFT code, 3 runs (128 to 130 atoms): 14 to 31 s each on one H200.", "RPBE stresses of the perfect crystal, for its lattice, in the DFT code (1 atoms): 5 s on 16 vCPUs (AMD EPYC).", "RPBE single point, with a search for lower electronic states, in the DFT code, 2 runs (128 to 130 atoms): 219 to 828 s each on 16 vCPUs (AMD EPYC, Intel Xeon).", "RPBE single point, with a search for lower electronic states, in the DFT code, 3 runs (128 to 130 atoms): 12 to 31 s each on one H200.", "r²SCAN single point, with a search for lower electronic states, in the DFT code (130 atoms): 49 s on one H100.", "PBEsol single point, with a search for lower electronic states, in the DFT code (130 atoms): 43 s on one H100.", "RPBE single point, with a search for lower electronic states, in the DFT code (130 atoms): 34 s on one H100."]}